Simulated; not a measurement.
{"formula": "La3Al4Ge6", "space_group": "P-3m1", "property": "plasma frequency and Fermi velocity", "method": {"name": "r²SCAN", "program": "The DFT code and BoltzTraP2 26.3.1", "known_error": "In our tests on 28 metals, its plasma frequencies missed the measured ones by 13% in the median and were mostly too high, most of all in the magnets Fe and FeSn, at 1.7 and 2.6 times the measured."}, "notes": ["BoltzTraP2 interpolated the bands from 1286 irreducible k-points. The sums over the Fermi surface are at 300 K, without spin–orbit coupling. The plasma frequency is Drude's, unscreened. All electrons are taken to have one mean free path λ, which isn't calculated. Correlations that make electrons heavier are left out."], "structure": {"cell": {"a": 4.308, "c": 18.486}, "sites": [["La", "1a", 0, 0, 0], ["La", "2c", 0, 0, 0.3844], ["Al", "2d", "1/3", "2/3", 0.1385], ["Al", "2d", "1/3", "2/3", 0.7585], ["Ge", "2d", "1/3", "2/3", 0.2776], ["Ge", "2d", "1/3", "2/3", 0.5087], ["Ge", "2d", "1/3", "2/3", 0.8964]], "relaxed_in": "r²SCAN", "starting_structure": "a guess, made by putting other elements into another crystal's structure, and relaxing or resizing it with learned potentials"}, "values": {"plasma_frequency_eV": 3.6, "rms_fermi_velocity_1e5_m_per_s": 5.74, "resistivity_times_mean_free_path_1e-16_ohm_m2": 24.0, "lowest_plasma_frequency_eV": 0.91, "highest_plasma_frequency_eV": 4.36, "resistivity_times_mean_free_path_along_best_axis_1e-16_ohm_m2": 16.5, "resistivity_times_mean_free_path_along_worst_axis_1e-16_ohm_m2": 267}, "ground_state": {"method": "r²SCAN", "program": "dft", "energy_above_hull_meV_per_atom": 3, "magnetic_order": "none"}, "notes_on_the_results": {"notes": ["The plasma frequency is 4.36 eV in the ab plane and 0.91 along c, with a root mean square of 3.60. On their own k-mesh, these sums have 0.34 states per eV and atom at the Fermi level.", "The resistivity times λ is 16.5 × 10⁻¹⁶ Ω m² in the ab plane and 267 along c, with a harmonic mean of 24.0."]}, "run_times": {"this_property": ["r²SCAN single point with band energies, 7 runs (13 atoms, 225 k-points): from 8 s (bands at 38 k-points) to 54 s (bands at 1,286 k-points) on 16 vCPUs (AMD EPYC), summing to 3.7 min.", "BoltzTraP2, band interpolation and Boltzmann transport, 4 runs (13 atoms, 6 bands): from 4 s (38 irreducible k-points) to 12 s (1,286 irreducible k-points) on 4 vCPUs (AMD EPYC), summing to 26 s.", "Together these used 61 vCPU-minutes."]}}